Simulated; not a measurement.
{"reaction": "SiCl(CH3)3 + SiH4 → CH3Si(CH3)2SiH3 + HCl", "what": "Silylation in the gas: the SiH3 of SiH4 takes the place of Cl on Si, and that leaves with its H.", "about": "One reaction of two uncharged molecules in the gas. The first is a precursor for atomic layer or chemical vapour deposition, a fragment of one or the product of its earlier exchanges, and the other a co-reactant, etchant, by-product or radical that it may meet. Such reactions run where doses overlap, and are only analogues of those on a surface. The reaction was listed by rule, so the same pair may react faster in another way, and its molecules may never have been made. Each is taken as a monomer, though some, such as BH3 and many of Al's, dimerise. Formulas show which atoms are joined, and no multiple bonds.", "method": {"program": "PySCF 2.15.1, in Gaussian basis sets with density fitting. Elements beyond Kr have scalar-relativistic core potentials, and lighter ones no relativity.", "search": "The learned potential OrbMol-v2 searched each molecule's shapes, conformers and spins. It sought the path from random guesses with the bonds half made, and by drawing the free molecules together, and followed each saddle down on both sides. Isomers of one complex are taken to interconvert freely.", "structures": "The lowest few forms of each molecule and the lowest path's saddles were relaxed in ωB97X-D3(BJ), in def2-TZVP with def2-SVP on C and H. So were that path's intermediates, and the reactants' complex and the deepest one where the potential binds them by over 34 kJ/mol, in one whole spin. That functional also gave the harmonic vibrations (by finite differences), the dipoles, the Mayer bond orders and the Hirshfeld charges, whose free atoms are spherical, spin-restricted Hartree–Fock ones.", "energies": "Single points on those structures in def2-TZVPD, with no counterpoise correction. ωB97M-V is the main method, and each molecule has the spin that is lowest in it. Open shells are unrestricted, and so is a singlet saddle, pair's complex or molecule with a partly filled d shell, where ωB97X-D3(BJ) finds that lower. Those states were tested for stability only in that functional, from which the others start. The d⁰ molecules of Cr, Ru and Os were tested too, unless a doubt says otherwise, but are taken as open shells only where all four functionals prefer that by 8 kJ/mol or more, since exact exchange favours it. Other singlet molecules are restricted and untested. r²SCAN has no exact exchange, and usually puts barriers too low. Spin–orbit coupling is left out, but for the levels of free O, OH and halogen atoms, which are from separate first-order PBE0 runs in our DFT code.", "CCSD(T)": "On restricted Hartree–Fock orbitals with a frozen core, in def2-TZVPP, plus MP2's change on going to def2-QZVPP. It isn't extrapolated to a complete basis. Transition metals' outer s and p shells, and the d shells of Ga to Br and In to I, are correlated in these valence bases with no counterpoise correction, which overbinds their saddles and complexes (by up to 26 kJ/mol, or 39%, in a few tests in MP2).", "thermal_terms": "Ideal gases at 1 bar, of rigid rotors with unscaled harmonic vibrations, each in one conformer. The entropy of modes under about 100 cm⁻¹ is damped by Grimme's formula. All the methods share these terms.", "rates": "Transition-state theory from the free reactants over each saddle, with Eckart's tunnelling. That is in series with their meeting, as hard spheres 5 Å across, and with the products' parting, by detailed balance with such a meeting (or for a single product, with its falling apart at kT/h). They're forward rates, in the limit of high pressure, with any complex in a steady state. An error of 10 kJ/mol changes one eightfold at 300 °C. The shared entropies' error can be tenfold too, and isn't in the spread."}, "known_errors": ["Against measurements on small molecules, ωB97M-V missed three of our five marks. Its reaction enthalpies are off by 7 kJ/mol on average (8%) in 27 cases with no transition metal, which passed, and by 20 (24%) in 14 with one, which missed. Its 16 rates of abstraction are off threefold on average, which passed. Its 12 other rates are off twentyfold, and their changes between like cases by 106%, which missed. The worst are its only two of transition metals: Ti(NMe2)4 with NH3 is ten million times too slow, for no known reason, and Fe(CO)4 with H2, which changes spin, 20,000 times too fast. Its 20 activation energies are off by 7 kJ/mol (42%), which missed. In that order CCSD(T), which lacks that Ti case, is off by 6%, 16%, elevenfold, eightfold and 21%. Four more cases have no calculated rate. Nearly all the rates are of silanes and germanes, and none is of Mo, W, Ru, Rh or Ir, nor of an exchange between centres, a silylation, an addition to an oxo or a transfer of O.", "In 47 random cases with a rate, most of them small, a separate search from other random starts gave one over ten times higher in 1 (2%), by 300,000 times, and over ten times lower in 2.", "DFT refines only the potential's lowest saddle for a stage, unless that fails. "], "molecules": {"SiCl(CH3)3": {"spin": "singlet", "reacting_bonds": ["Si–Cl 2.08 Å, order 1.09"], "charges_e": ["Si +0.39"], "dipole_D": 2.32, "symmetry_number": 3}, "SiH4": {"spin": "singlet", "reacting_bonds": ["H–Si 1.48 Å, order 0.96"], "dipole_D": 0.0, "symmetry_number": 12}, "CH3Si(CH3)2SiH3": {"spin": "singlet", "reacting_bonds": ["Si–Si 2.33 Å, order 0.93"], "charges_e": ["Si +0.29"], "dipole_D": 1.33, "symmetry_number": 3}, "HCl": {"spin": "singlet", "reacting_bonds": ["H–Cl 1.28 Å, order 0.99"], "dipole_D": 1.26, "symmetry_number": 1}}, "reaction_enthalpy_at_298_K_kJ_mol": {"ωB97M-V": 124.9, "PW6B95-D3(BJ)": 117.4, "PBE0-D3(BJ)": 108.8, "r²SCAN-D4": 118.2, "CCSD(T)": 117.8, "range": "16.1 kJ/mol, 14% of their mean size", "signs": "agree"}, "of_which_zero_point_kJ_mol": -3.5, "reaction_entropy_at_298_K_J_mol_K": 11.0, "ωB97M-V_reaction_free_energy_at_1_bar_kJ_mol": {"100 °C": 121.0, "200 °C": 120.0, "300 °C": 118.9, "400 °C": 117.8}, "paths": [{"whole_spin": "singlet", "tries": 192, "path": "The lowest found. A lower one may exist.", "stages": [{"saddle_between": "the reactants' complex and the products' complex, by descents in DFT", "imaginary_mode_cm-1": "544i", "enthalpy_over_the_free_reactants_at_298_K_kJ_mol": {"ωB97M-V": 248.9, "PW6B95-D3(BJ)": 237.5, "PBE0-D3(BJ)": 226.3, "r²SCAN-D4": 227.3, "CCSD(T)": 254.5, "range": "28.2 kJ/mol, 12% of their mean size", "signs": "agree"}, "of_which_zero_point_kJ_mol": 0.5, "entropy_at_298_K_J_mol_K": -125.5, "parting": ["Si–Cl 2.90 Å, order 0.27", "H–Si 1.65 Å, order 0.42"], "forming": ["Si–Si 2.65 Å, order 0.44", "H–Cl 1.84 Å, order 0.21"], "other_bonds_between_the_two": ["Si–H 1.71 Å, order 0.29", "Cl–Si 3.34 Å, order 0.12"], "charge_on_the_first_reactants_atoms_e": -0.17, "structure_Å": "C 0.00 0.00 0.00; H 0.56 0.81 0.49; H -1.02 0.36 -0.20; H 0.45 -0.25 -0.97; Si -0.04 -1.48 1.11; C 1.29 -2.76 1.06; H 2.11 -2.46 1.74; H 0.91 -3.73 1.39; H 1.67 -2.88 0.04; C -0.20 -0.86 2.88; H 0.76 -0.38 3.11; H -0.35 -1.66 3.63; H -0.99 -0.10 3.01; Cl -0.88 -2.80 -1.34; Si -2.41 -2.54 1.62; H -3.01 -1.29 2.15; H -1.34 -2.34 0.39; H -3.36 -3.26 0.75; H -1.89 -3.41 2.70"}]}], "rates": {"°C": [100, 200, 300, 400], "log10_rate_constant_cm3_per_molecule_and_s": {"ωB97M-V": [-47.8, -40.4, -35.5, -32.0], "PW6B95-D3(BJ)": [-46.2, -39.1, -34.5, -31.2], "PBE0-D3(BJ)": [-44.7, -37.9, -33.4, -30.3], "r²SCAN-D4": [-44.8, -38.0, -33.5, -30.4], "CCSD(T)": [-48.6, -41.0, -36.0, -32.5], "range": [3.9, 3.1, 2.6, 2.2]}, "ωB97M-V_log10_chance_per_collision": [-38.5, -31.1, -26.2, -22.8], "ωB97M-V_limited_at_300_°C_by": "a saddle", "ωB97M-V_tunnelling_factor_at_the_highest_saddle": [1.2, 1.1, 1.1, 1.1]}, "run_times": ["search over shapes, conformers and spins, with the learned potential OrbMol-v2, 4 runs (2 to 17 atoms): 10 to 29 s each on 4 vCPUs (AMD EPYC, Intel Xeon).", "ωB97X-D3(BJ) relaxations and vibrations, and single points in four functionals, in PySCF, 2 runs (14 to 17 atoms): 279 to 369 s each on 8 vCPUs (AMD EPYC, Intel Xeon).", "ωB97X-D3(BJ) relaxations and vibrations, and single points in four functionals, in PySCF, 2 runs (2 to 5 atoms): 8 to 24 s each on 4 vCPUs (AMD EPYC).", "search for a reaction's path, with the learned potential OrbMol-v2, 2 runs (19 atoms): 478 to 598 s each on 16 vCPUs (AMD EPYC, Intel Xeon).", "ωB97X-D3(BJ) saddle search and vibrations, and single points in four functionals, in PySCF (19 atoms): 1,869 s on 8 vCPUs (Intel Xeon).", "CCSD(T) in a triple-zeta basis, and MP2 in that and a quadruple-zeta one, in PySCF, 3 runs (14 to 19 atoms): 504 to 1,828 s each on 16 vCPUs (AMD EPYC).", "CCSD(T) in a triple-zeta basis, and MP2 in that and a quadruple-zeta one, in PySCF, 2 runs (2 to 5 atoms): 4 to 38 s each on 4 vCPUs (AMD EPYC)."]}